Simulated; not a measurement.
{"formula": "Ba2MoN3", "space_group": "P-1", "property": "orbital make-up of the electronic states", "method": {"name": "r²SCAN, with Löwdin's projections of the states", "program": "our DFT code", "known_error": "In our tests on 61 crystals, our DFT code and VASP agreed within 0.05 eV on a centre and 1 point on a share nine times in ten, but another choice of orbitals often changes a share by 10 to 60% of itself, and typically moves a centre by 0.1 eV, or by 0.3 for an early metal's d and 0.7 for a metal's p."}, "notes": ["Our DFT code projects the states on free atoms' orbitals, made orthogonal by Löwdin's method, and our own script averages over energy, so counts and shares are approximate.", "A shell's centre is the mean energy of the middle 80% of its filled states, over all its element's atoms, and its marks are the means around their 10% and 90% points. Its count includes its share of the bonds, so a formally empty shell has one too.", "What a shell has below the lowest energy that is counted, as in the 2s bands of N, O and F, is left out, so its count can be short.", "Energies are from the valence-band top, and states are counted down to −12 eV, or −17 for Ba 5p. A shell may have gaps between its marks, so its centre is a mean and needn't be a level. Weight in a distant band can pull a mark far out, and the centre too.", "The shares of the highest filled and the lowest empty state are means over any states that are degenerate with them. Those within 0.3 eV can differ, since a flatter band nearby can outweigh that state.", "The rest of the states lies in shells that aren't named, such as most elements' outer s, or in no orbital, as between the atoms. Most metals' empty p shells aren't projected on, so their neighbours' counts and shares take in part of that weight.", "The empty d shell of Ba is projected on for the shares, and not for the counts.", "The d shell of Ba is wide enough to take in part of the neighbours' states, so its weight in the filled states can be too high.", "These states are calculated without spin–orbit coupling, which would split Ba 5p."], "structure": {"cell": {"a": 6.201, "b": 6.446, "c": 7.196, "alpha": 72.34, "beta": 67.64, "gamma": 63.36}, "sites": [["Ba", "2i", 0.0799, 0.1911, 0.1804], ["Ba", "2i", 0.3411, 0.5666, 0.2958], ["Mo", "2i", 0.3571, 0.059, 0.6864], ["N", "2i", 0.1148, 0.3506, 0.7446], ["N", "2i", 0.3165, 0.9107, 0.4967], ["N", "2i", 0.4142, 0.8374, 0.9082]], "relaxed_in": "r²SCAN", "starting_structure": "a guess, made by putting other elements into a known structure and scaling its cell"}, "values": {"filled_shells": {"Ba 5p": {"electrons_per_atom": 5.9, "centre_eV": -13.27, "lower_mark_eV": -14.7, "upper_mark_eV": -12.4}, "Mo 4d": {"electrons_per_atom": 4.1, "centre_eV": -3.91, "lower_mark_eV": -5.0, "upper_mark_eV": -0.8}, "N 2p": {"electrons_per_atom": 4.3, "centre_eV": -3.09, "lower_mark_eV": -4.7, "upper_mark_eV": -1.8}}, "shares_within_0.3_eV_of_the_valence_band_top_percent": {"Mo 4d": 53, "N 2p": 21, "Ba 5d": 16, "the rest": 10}, "shares_within_0.3_eV_of_the_conduction_band_bottom_percent": {"Ba 5d": 62, "Mo 4d": 23, "N 2p": 11, "the rest": 4}, "shares_of_the_highest_filled_state_percent": {"Mo 4d": 51, "N 2p": 26, "Ba 5d": 11, "the rest": 11}, "shares_of_the_lowest_empty_state_percent": {"Ba 5d": 65, "Mo 4d": 22, "N 2p": 9, "the rest": 4}}, "ground_state": {"method": "r²SCAN", "program": "our DFT code", "energy_above_hull_meV_per_atom": 0, "magnetic_order": "none"}, "notes_on_the_results": {"notes": ["The highest energy at which Ba 5p holds most of the states is −12.29 eV, and the next band begins 7.10 eV above that.", "The remaining notes are on the crystal's structure and ground state.", "At its size, the gap in r²SCAN is typically 20 to 40% too narrow, by our tests, and can be under half the real one."]}, "run_times": {"this_property": ["Our DFT code, r²SCAN single point with density of states, 2 runs (12 atoms, 150 k-points, 990-point k-mesh for the density of states): 50 to 52 s each on 16 vCPUs (AMD EPYC).", "Of these, the runs added for the analysis of the shells (methods run: r²SCAN) used 13 vCPU-minutes.", "Of these, the runs added for the analysis of the band edges (methods run: r²SCAN) used 14 vCPU-minutes.", "A calculation may also rest on runs that weren't added for it."]}}